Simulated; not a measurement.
{"formula": "CmF3", "space_group": "P6_3/mmc", "property": "magnetic ground state among collinear orders", "method": {"name": "r²SCAN", "program": "dft", "known_error": "On compounds of Ce, Yb and the actinides in our tests, it told rightly whether a magnet has a net moment or is an antiferromagnet in 29 of 41, and gave moments to 30 of 43 that have no magnetic order."}, "notes": ["The moments are spins alone, and a site's is that within a sphere whose radius is about 0.4 of its atom's shortest bond.", "The values with spin–orbit coupling rest on a further run, with no atom moved and the spins started along c. All the others leave it out.", "Nearly all the compounds of Cm from which the hull is built are copies of like elements' compounds, so a missing competing phase is likelier than usual.", "The gap of a halide in r²SCAN is typically 25 to 35% too narrow, by our tests.", "With spin–orbit coupling a gap in r²SCAN is usually too narrow, so it needn't be nearer the real one than the gap without."], "caution": "Some of these results are doubtful; see the notes after them.", "structure": {"cell": {"a": 4.063, "c": 7.209}, "sites": [["Cm", "2c", "1/3", "2/3", 0.25], ["F", "2b", 0, 0, 0.25], ["F", "4f", "1/3", "2/3", 0.5795]], "relaxed_in": "r²SCAN", "starting_structure": "a guess, made by putting other elements into another crystal's structure, with its cell estimated from like compounds, by learned potentials and a fit to DFT's volumes"}, "values": {"magnetic_order": "ferromagnetic", "kind_of_order_is_decided_in_this_method": false, "net_moment_μB_per_formula_unit": 7.0, "magnetisation_T": 1.58, "site_moments_μB": {"Cm": 6.47}, "with_spin_orbit": {"sizes_of_spin_moments_μB": {"Cm": 6.3}, "net_spin_moment_μB_per_formula_unit": 6.84}, "without_it_on_the_same_k_points": {"sizes_of_spin_moments_μB": {"Cm": 6.47}, "net_spin_moment_μB_per_formula_unit": 7.0}, "list_of_orders": [{"order": "parallel spins", "energy_meV_per_magnetic_atom": 0}, {"order": "spins opposed in none of the Cm–Cm pairs at 4.06 Å, half at 4.30 Å and half at 5.92 Å", "energy_meV_per_magnetic_atom": 0.2}, {"order": "spins opposed in 2/3 of the Cm–Cm pairs at 4.06 Å, half at 4.30 Å and half at 5.92 Å", "energy_meV_per_magnetic_atom": 0.4}, {"order": "spins opposed in 2/3 of the Cm–Cm pairs at 4.06 Å, 1/3 at 4.30 Å and all at 5.92 Å", "energy_meV_per_magnetic_atom": 0.4}]}, "ground_state": {"method": "r²SCAN", "program": "dft", "energy_above_hull_meV_per_atom": 34}, "notes_on_the_results": {"notes": ["By their coarse meshes of k-points, the list's energies can be several meV off.", "The lowest orders that were compared lie within 1 meV per magnetic atom of each other, so in this method the crystal would order only below about 10 K, if at all, unless other pairs of spins couple more strongly.", "The crystal lies 34 meV per atom above another structure of this formula, one built by analogy with a form of SmF₃, in space group Pnma.", "The magnetic order is undecided, since the lowest states are too close to rank with confidence. One of them has opposed spins and no net moment, and the values are for another.", "This is the lowest state found from seven collinear starts. The list's distances and energies, per Cm, are from rougher runs with fewer k-points, on the structure relaxed from parallel spins. With the full k-points, and relaxed only where that promised a gain, the best other state lies 0.2 meV per Cm higher. The gap depends on the order: in r²SCAN and on the same k-points, another state, with opposed spins and no net moment, has a gap that is 0.16 eV wider. In the rougher runs, an opposed order at +0.4 meV per Cm has a gap in r²SCAN that is 0.22 eV wider than parallel spins'. The list leaves out further states, from +0.5 up."]}}